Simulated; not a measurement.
{"series": "Wet etching by F⁻, with 3 further water molecules: Si–H, with H or SiH₃ on the centre", "what_changes": "the number of SiH₃ groups on the centre", "about": "These values are gathered from the members' own records, and the series may have further members that aren't given here. A pair of members is compared in the methods that have both. The methods disagree on it if two put it in opposite orders, each by more than any stated margin, and it's otherwise too close to tell if one is within that margin. Signs are counted likewise. A percentage is null where the mean size is within the margin. Agreement between methods doesn't show that they're right.", "quantities": [{"quantity": "the free-energy barrier at 25 °C, in kJ/mol, as the largest rise from the separate reactants, their complex or an intermediate", "methods_and_checks": ["Each cluster is a free molecule, whose name gives the bond that breaks after a dash, or as atoms 1 and 2 of its SMILES, and one step's rate isn't a film's etch rate. The functionals' values are def2-TZVPD single points by PySCF 2.15.1, in SMD water unless another continuum is named, on B3LYP-D4's structures, which a learned potential proposed, and with B3LYP-D4's vibrations. Any CCSD(T) is Psi4 1.11's DLPNO, with MP2's correction to the basis limit and ωB97M-V's solvation. The separate reactants are the cluster alone, and the etchant with its waters, each at 1 mol/L but for water, which is pure. Every method's barrier is along the path whose top is the lowest found by ωB97M-V, though it may start from a minimum beside that path, and every method's highest free energy is on that same path, which needn't be the lowest by the other methods. These calculations missed their check against measurements. ωB97M-V's barriers are 13 kJ/mol (17%) off on average for molecules in water, and order 49 of 53 clearly different pairs rightly, but its differences are about as far off as the measured ones are large. Against films' etch rates it's 27 kJ/mol (30%) off for Si, Ge and their compounds, and 44 (54%) too low for metals' oxides. It orders only 24 of 35 clear pairs of films rightly, and wrongly makes nitride faster than silica in dilute HF, and Ge slower than Si in H₂O₂."], "members": [{"member": "SiH₃–H", "note": "Associative.", "ωB97M-V": 108.2, "PBE0-D3(BJ)": 100.2, "r²SCAN-D4": 90.8, "LC-ωPBE-D3(BJ)": 112.1, "CCSD(T)": 115.3, "ωB97M-V in C-PCM": 101.9}, {"member": "SiH₂(SiH₃)–H", "note": "Associative.", "ωB97M-V": 114.1, "PBE0-D3(BJ)": 106.6, "r²SCAN-D4": 96.3, "LC-ωPBE-D3(BJ)": 118.6, "CCSD(T)": 122.9, "ωB97M-V in C-PCM": 108.6}, {"member": "SiH(SiH₃)₂–H", "note": "Associative.", "ωB97M-V": 117.4, "PBE0-D3(BJ)": 110.9, "r²SCAN-D4": 100.6, "LC-ωPBE-D3(BJ)": 121.9, "CCSD(T)": 127.8, "ωB97M-V in C-PCM": 114.9}, {"member": "Si(SiH₃)₃–H", "note": "Direct.", "ωB97M-V": 129.8, "PBE0-D3(BJ)": 132.6, "r²SCAN-D4": 122.6, "LC-ωPBE-D3(BJ)": 137.1, "CCSD(T)": 140.4, "ωB97M-V in C-PCM": 141.3}], "agreement": {"margin": 4.0, "all methods": {"on_each_member's_sign": {"agree": 4, "disagree": 0}, "on_each_pair's_order": {"agree": 5, "disagree": 0, "too_close_to_tell": 1}}, "PBE0-D3(BJ) against ωB97M-V": {"on_each_member's_sign": {"agree": 4, "disagree": 0}, "on_each_pair's_order": {"agree": 5, "disagree": 0, "too_close_to_tell": 1}, "mean_difference": -4.8, "mean_absolute_difference_as_percent_of_the_mean_size": 5.3, "mean_absolute_difference_in_changes_between_members_as_percent_of_their_mean_size": 49.0}, "r²SCAN-D4 against ωB97M-V": {"on_each_member's_sign": {"agree": 4, "disagree": 0}, "on_each_pair's_order": {"agree": 5, "disagree": 0, "too_close_to_tell": 1}, "mean_difference": -14.8, "mean_absolute_difference_as_percent_of_the_mean_size": 12.6, "mean_absolute_difference_in_changes_between_members_as_percent_of_their_mean_size": 47.6}, "LC-ωPBE-D3(BJ) against ωB97M-V": {"on_each_member's_sign": {"agree": 4, "disagree": 0}, "on_each_pair's_order": {"agree": 5, "disagree": 0, "too_close_to_tell": 1}, "mean_difference": 5.05, "mean_absolute_difference_as_percent_of_the_mean_size": 4.3, "mean_absolute_difference_in_changes_between_members_as_percent_of_their_mean_size": 15.0}, "CCSD(T) against ωB97M-V": {"on_each_member's_sign": {"agree": 4, "disagree": 0}, "on_each_pair's_order": {"agree": 5, "disagree": 0, "too_close_to_tell": 1}, "mean_difference": 9.22, "mean_absolute_difference_as_percent_of_the_mean_size": 7.9, "mean_absolute_difference_in_changes_between_members_as_percent_of_their_mean_size": 17.8}, "ωB97M-V in C-PCM against ωB97M-V": {"on_each_member's_sign": {"agree": 4, "disagree": 0}, "on_each_pair's_order": {"agree": 5, "disagree": 0, "too_close_to_tell": 1}, "mean_difference": -0.7, "mean_absolute_difference_as_percent_of_the_mean_size": 5.5, "mean_absolute_difference_in_changes_between_members_as_percent_of_their_mean_size": 82.8}}}, {"quantity": "the path's highest free energy above the separate reactants at 25 °C, in kJ/mol", "methods_and_checks": ["Each cluster is a free molecule, whose name gives the bond that breaks after a dash, or as atoms 1 and 2 of its SMILES, and one step's rate isn't a film's etch rate. The functionals' values are def2-TZVPD single points by PySCF 2.15.1, in SMD water unless another continuum is named, on B3LYP-D4's structures, which a learned potential proposed, and with B3LYP-D4's vibrations. Any CCSD(T) is Psi4 1.11's DLPNO, with MP2's correction to the basis limit and ωB97M-V's solvation. The separate reactants are the cluster alone, and the etchant with its waters, each at 1 mol/L but for water, which is pure. Every method's barrier is along the path whose top is the lowest found by ωB97M-V, though it may start from a minimum beside that path, and every method's highest free energy is on that same path, which needn't be the lowest by the other methods. These calculations missed their check against measurements. ωB97M-V's barriers are 13 kJ/mol (17%) off on average for molecules in water, and order 49 of 53 clearly different pairs rightly, but its differences are about as far off as the measured ones are large. Against films' etch rates it's 27 kJ/mol (30%) off for Si, Ge and their compounds, and 44 (54%) too low for metals' oxides. It orders only 24 of 35 clear pairs of films rightly, and wrongly makes nitride faster than silica in dilute HF, and Ge slower than Si in H₂O₂."], "members": [{"member": "SiH₃–H", "ωB97M-V": 108.2, "PBE0-D3(BJ)": 100.2, "r²SCAN-D4": 90.8, "LC-ωPBE-D3(BJ)": 112.1, "CCSD(T)": 115.3, "ωB97M-V in C-PCM": 101.9}, {"member": "SiH₂(SiH₃)–H", "ωB97M-V": 114.1, "PBE0-D3(BJ)": 106.6, "r²SCAN-D4": 96.3, "LC-ωPBE-D3(BJ)": 118.6, "CCSD(T)": 122.9, "ωB97M-V in C-PCM": 108.6}, {"member": "SiH(SiH₃)₂–H", "ωB97M-V": 117.4, "PBE0-D3(BJ)": 110.9, "r²SCAN-D4": 100.6, "LC-ωPBE-D3(BJ)": 121.9, "CCSD(T)": 127.8, "ωB97M-V in C-PCM": 114.9}, {"member": "Si(SiH₃)₃–H", "ωB97M-V": 129.8, "PBE0-D3(BJ)": 132.6, "r²SCAN-D4": 122.6, "LC-ωPBE-D3(BJ)": 137.1, "CCSD(T)": 140.4, "ωB97M-V in C-PCM": 141.3}], "agreement": {"margin": 4.0, "all methods": {"on_each_member's_sign": {"agree": 4, "disagree": 0}, "on_each_pair's_order": {"agree": 5, "disagree": 0, "too_close_to_tell": 1}}, "PBE0-D3(BJ) against ωB97M-V": {"on_each_member's_sign": {"agree": 4, "disagree": 0}, "on_each_pair's_order": {"agree": 5, "disagree": 0, "too_close_to_tell": 1}, "mean_difference": -4.8, "mean_absolute_difference_as_percent_of_the_mean_size": 5.3, "mean_absolute_difference_in_changes_between_members_as_percent_of_their_mean_size": 49.0}, "r²SCAN-D4 against ωB97M-V": {"on_each_member's_sign": {"agree": 4, "disagree": 0}, "on_each_pair's_order": {"agree": 5, "disagree": 0, "too_close_to_tell": 1}, "mean_difference": -14.8, "mean_absolute_difference_as_percent_of_the_mean_size": 12.6, "mean_absolute_difference_in_changes_between_members_as_percent_of_their_mean_size": 47.6}, "LC-ωPBE-D3(BJ) against ωB97M-V": {"on_each_member's_sign": {"agree": 4, "disagree": 0}, "on_each_pair's_order": {"agree": 5, "disagree": 0, "too_close_to_tell": 1}, "mean_difference": 5.05, "mean_absolute_difference_as_percent_of_the_mean_size": 4.3, "mean_absolute_difference_in_changes_between_members_as_percent_of_their_mean_size": 15.0}, "CCSD(T) against ωB97M-V": {"on_each_member's_sign": {"agree": 4, "disagree": 0}, "on_each_pair's_order": {"agree": 5, "disagree": 0, "too_close_to_tell": 1}, "mean_difference": 9.22, "mean_absolute_difference_as_percent_of_the_mean_size": 7.9, "mean_absolute_difference_in_changes_between_members_as_percent_of_their_mean_size": 17.8}, "ωB97M-V in C-PCM against ωB97M-V": {"on_each_member's_sign": {"agree": 4, "disagree": 0}, "on_each_pair's_order": {"agree": 5, "disagree": 0, "too_close_to_tell": 1}, "mean_difference": -0.7, "mean_absolute_difference_as_percent_of_the_mean_size": 5.5, "mean_absolute_difference_in_changes_between_members_as_percent_of_their_mean_size": 82.8}}}]}